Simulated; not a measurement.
{"material": "Imma Zn₂SnO₄(010) [spinel (110)] on I-42m Cu₂CdGeSe₄(001)", "family": "junctions of semiconductors and insulators", "design": {"substrate": "Cu2CdGeSe4", "film": "Zn2SnO4", "fit": 1}, "method": "One abrupt interface between two stoichiometric slabs in vacuum, at 0 K, with the film strained to the substrate. Indices are on the axes of each space group's standard setting. Each crystal was relaxed beforehand in r²SCAN+rVV10 in VASP. The learned potential PET-MAD ranked its faces and endings, and with D3 chose the arrangement, and but for magnetic metals and some other magnets set the film's thinning and inner displacements and each slab's far face, which DFT holds as they are. r²SCAN+rVV10 in our DFT code (PAW, 480 eV, dipole correction) relaxed up to 6 Å on each side of the interface, and the same atoms of each slab alone, for up to three pairs of endings. The values are those of the pair with the highest work of separation less the cost of its two cuts, which is the potential's less what the bare slabs gain in DFT. Band edges are those of the unstrained bulk crystals in HSE06, plus any spin–orbit shift from r²SCAN in VASP, lined up by the atoms' potentials in each slab's middle, and followed to the interface along any field there.", "check_against_measurements": {"summary": "The valence offsets were compared with published measurements on 103 pairs, whatever face was measured, and the conduction offsets on 40, many of them derived from measured gaps. They were 0.91 and 0.93 eV off (root mean square). Half of the valence offsets were within 0.38 eV, but 19 missed by over 1 eV, and the worst by 3.9 eV. Sorted afterwards, those with a face that is said to be made neutral by a partly filled plane, or with a warning of a field, did no better than predicting no change, and those with a gap of over 6 eV were about 1.2 eV off. The work and the dipole are unchecked. About a fifth of the library was added after this comparison: most of its magnets, ordered alloys and semimetals, every crystal of over 24 atoms, and those with Pr, Nd or a noble gas.", "properties": {"valence offset": {"bar": "missed, with a mean error in a change of 0.92 eV, against a bar of 0.35 and 1.76 for predicting no change", "least_change_taken_as_resolved": "0.95 eV"}, "conduction offset": {"bar": "missed, with a mean error in a change of 0.70 eV, against a bar of 0.35 and 1.42 for predicting no change", "least_change_taken_as_resolved": "0.95 eV"}}}, "warnings": ["Zn₂SnO₄ is a small ordered cell, which stands for a crystal whose mixed atoms are usually disordered. Its gap and band edges may differ from a random one's by a few tenths of an eV.", "Nothing tests how far the two crystals would react in time, or whether this interface could be grown. Other faces, endings or oxygen contents can give very different values."], "caution": "Some of these results are doubtful; see the notes after them.", "substrate": {"formula": "Cu2CdGeSe4", "space_group": "I-42m", "lattice_lengths_A": [5.754, 5.754, 11.037], "face": "(001)", "cells_in_the_ending": 1, "outer_planes_before_relaxing": "Cu, Se₂ at 1.3 Å, CdGe at 2.8 Å (the cut goes through a plane of Cu₂, and leaves it partly filled, with Cu)", "on_the_relaxed_bare_face": "each element's outermost atom lies at a depth of 0.0 Å for Cu, 0.1 Å for Se, 1.5 Å for Cd and 1.6 Å for Ge", "hse06_gap_eV": 0.83, "r2scan_rvv10_gap_without_spin_orbit_coupling_eV": 0.17, "spin_orbit_coupling_included": true, "bare_ionisation_energy_eV": 5.3, "bare_electron_affinity_eV": 4.47}, "film": {"formula": "Zn2SnO4", "space_group": "Imma", "lattice_lengths_A": [5.984, 6.236, 8.66], "face": "(010)", "cells_in_the_ending": 1, "outer_planes_before_relaxing": "Sn₂O₄, Zn₄O₄ at 1.7 Å", "on_the_relaxed_bare_face": "each element's outermost atom lies at a depth of 0.0 Å for O, 0.2 Å for Sn and 1.5 Å for Zn", "note": "The lattice lengths are the unstrained crystal's, and the bare levels the strained film's.", "hse06_gap_eV": 2.82, "r2scan_rvv10_gap_without_spin_orbit_coupling_eV": 1.53, "spin_orbit_coupling_included": true, "bare_ionisation_energy_eV": 7.04, "bare_electron_affinity_eV": 4.22}, "fit": "2 cells of Zn₂SnO₄(010) on 3 of Cu₂CdGeSe₄(001), with [100] along [100], in 99.3 Å² and 320 atoms; the film is strained by −0.3% and −3.9% in the plane and +1.5% along its normal", "values": {"valence_offset_eV": -1.38, "conduction_offset_eV": 0.61, "work_of_separation_J_per_m2": 0.66, "shortest_distance_across_A": 1.94, "interface_dipole_eV": 0.36, "alignment": "straddling (type I), with the lower conduction edge in Cu₂CdGeSe₄ and the higher valence edge in Cu₂CdGeSe₄"}, "standard_errors": {}, "definitions": {"valence_offset_eV": "The film's valence edge less the substrate's.", "conduction_offset_eV": "The film's conduction edge less the substrate's.", "work_of_separation_J_per_m2": "The energy to part the interface into two relaxed slabs, with the film still strained.", "shortest_distance_across_A": "The shortest distance between an atom of the substrate and one of the film.", "interface_dipole_eV": "How far joining raises the film's levels against the substrate's, from where a common vacuum level puts them."}, "search": ["the learned potential PET-MAD, with D3's dispersion, relaxed 32 placings of 2 pairs of endings, and has a work of separation of 0.64 J/m² for this one", "Cu₂CdGeSe₄ ends, before relaxing and in one cell of its face, in Cu, Se₂ at 1.3 Å, CdGe at 2.8 Å (the cut goes through a plane of Cu₂, and leaves it partly filled, with Cu)", "Zn₂SnO₄ ends, before relaxing and in one cell of its face, in Sn₂O₄, Zn₄O₄ at 1.7 Å", "Zn₂SnO₄'s indices are on its ordered cell's axes, and its (010) is the (110) face of its parent spinel"], "other_endings": ["in the same DFT with Zn₂SnO₄ ending in Zn₄O₄, Sn₂O₄ at 1.6 Å, which ranks 0.12 J/m² behind: valence offset −1.83 eV, conduction offset +0.16 eV, dipole −0.01 eV and work of separation 0.54 J/m², with a bare ionisation energy of 7.13 eV for Zn₂SnO₄ and O–Cu nearest across (its joined cell's furthest atom, of Cu, moved 0.78 Å)"], "bonding": "shortest distance across 1.94 Å (O–Cu, the film's atom first); contacts within 1.17 times their covalent radii and 0.7 Å of both atoms' shortest: O–Cu 3.0 per nm² at 1.94–2.06 Å, Sn–Cu 2.0 per nm² at 2.54–2.57 Å, Sn–Se 2.0 per nm² at 2.86–2.97 Å", "structure": {"cell_A": [[5.754, 0.0, 0.0], [0.0, 17.262, 0.0], [0.0, 0.0, 60.48]], "symbols": "Cu Se Se Cd Ge Se Se Cu Cu Se Se Cd Ge Se Se Cu Cu Se Se Cd Ge Se Se Cu Cu Se Se Cd Ge Se Se Cu Cu Se Se Cd Ge Se Se Cu Cu Se Se Cd Ge Se Se Cu Cu Se Se Cd Ge Se Se Cu Cu Se Se Cd Ge Se Se Cu Cu Se Se Cd Ge Se Se Cu Cu Se Se Cd Ge Se Se Cu Cu Se Se Cd Ge Se Se Cu Cu Se Se Cd Ge Se Se Cu Zn Zn Zn Zn O O O O O O Sn Sn O O Zn Zn Zn Zn O O O O O O Sn Sn O O Zn Zn Zn Zn O O O O O O Sn Sn O O Zn Zn Zn Zn O O O O O O Sn Sn O O Zn Zn Zn Zn O O O O O O Sn Sn O O Zn Zn Zn Zn O O O O O O Sn Sn O O Zn Zn Zn Zn O O O O O O Sn Sn O O Zn Zn Zn Zn O O O O O O Sn Sn O O Zn Zn Zn Zn O O O O O O Sn Sn O O Zn Zn Zn Zn O O O O O O Sn Sn O O Zn Zn Zn Zn O O O O O O Sn Sn O O Zn Zn Zn Zn O O O O O O Sn Sn O O Zn Zn Zn Zn O O O O O O Sn Sn O O Zn Zn Zn Zn O O O O O O Sn Sn O O Zn Zn Zn Zn O O O O O O Sn Sn O O Zn Zn Zn Zn O O O O O O Sn Sn O O", "substrate_atoms": 96, "positions_from_the_learned_potential_A": [[2.88, 0.01, 7.31], [1.17, 4.33, 7.36], [4.6, 1.44, 7.36], [2.87, 2.88, 8.82], [5.75, 17.26, 8.89], [4.41, 4.42, 10.38], [1.34, 1.33, 10.38], [5.75, 2.88, 11.63], [2.88, 5.75, 11.63], [4.2, 1.55, 12.89], [1.55, 4.2, 12.89], [0.0, 0.0, 14.39], [2.88, 2.88, 14.39], [1.55, 1.55, 15.88], [4.2, 4.2, 15.88], [2.88, 0.0, 17.14], [0.0, 2.88, 17.14], [1.33, 4.43, 18.41], [4.43, 1.33, 18.41], [2.88, 2.88, 19.9], [0.0, 0.0, 19.9], [4.43, 4.43, 21.4], [1.33, 1.33, 21.4], [0.04, 2.9, 22.64], [2.85, 5.72, 22.66], [4.18, 1.62, 23.85], [1.51, 4.23, 23.95], [5.69, 17.16, 25.21], [2.85, 2.87, 25.41], [1.64, 1.29, 26.7], [4.24, 4.18, 26.91], [0.08, 2.56, 27.78], [2.88, 5.77, 7.31], [1.17, 10.08, 7.36], [4.6, 7.19, 7.36], [2.87, 8.63, 8.82], [5.75, 5.75, 8.89], [4.41, 10.18, 10.38], [1.34, 7.08, 10.38], [5.75, 8.63, 11.63], [2.88, 11.51, 11.63], [4.2, 7.3, 12.89], [1.55, 9.96, 12.89], [0.0, 5.75, 14.39], [2.88, 8.63, 14.39], [1.55, 7.3, 15.88], [4.2, 9.96, 15.88], [2.88, 5.75, 17.14], [0.0, 8.63, 17.14], [1.33, 10.18, 18.41], [4.43, 7.08, 18.41], [2.88, 8.63, 19.9], [0.0, 5.75, 19.9], [4.43, 10.18, 21.4], [1.33, 7.08, 21.4], [0.07, 8.69, 22.66], [2.9, 11.53, 22.7], [4.21, 7.32, 23.8], [1.53, 10.03, 23.99], [5.69, 5.87, 25.41], [2.86, 8.55, 25.33], [1.77, 7.09, 26.81], [4.06, 9.85, 26.94], [5.56, 8.15, 27.5], [2.88, 11.52, 7.31], [1.17, 15.84, 7.36], [4.6, 12.94, 7.36], [2.87, 14.38, 8.82], [5.75, 11.51, 8.89], [4.41, 15.93, 10.38], [1.34, 12.84, 10.38], [5.75, 14.39, 11.63], [2.88, 17.26, 11.63], [4.2, 13.06, 12.89], [1.55, 15.71, 12.89], [0.0, 11.51, 14.39], [2.88, 14.39, 14.39], [1.55, 13.06, 15.88], [4.2, 15.71, 15.88], [2.88, 11.51, 17.14], [0.0, 14.39, 17.14], [1.33, 15.94, 18.41], [4.43, 12.83, 18.41], [2.88, 14.39, 19.9], [0.0, 11.51, 19.9], [4.43, 15.94, 21.4], [1.33, 12.83, 21.4], [5.67, 14.3, 22.68], [2.87, 17.26, 22.67], [4.25, 12.98, 24.07], [1.57, 15.61, 23.82], [0.01, 11.44, 25.7], [2.92, 14.46, 25.45], [1.55, 13.22, 27.07], [4.08, 15.91, 26.83], [0.26, 14.96, 27.85], [1.52, 2.69, 52.96], [4.4, 2.69, 52.96], [0.08, 5.66, 52.74], [2.96, 8.36, 52.74], [1.48, 0.78, 53.17], [1.56, 4.6, 53.17], [4.44, 0.78, 53.17], [4.35, 4.6, 53.17], [2.96, 2.82, 51.57], [0.08, 2.56, 51.57], [2.96, 4.86, 51.72], [0.08, 9.15, 51.72], [2.96, 6.89, 51.56], [0.08, 7.12, 51.56], [4.4, 7.01, 50.02], [1.52, 7.01, 50.02], [2.96, 1.72, 49.98], [0.08, 3.66, 49.98], [4.31, 4.92, 50.07], [4.48, 9.09, 50.07], [1.6, 4.92, 50.07], [1.44, 9.09, 50.07], [0.08, 7.13, 48.55], [2.96, 6.88, 48.55], [0.08, 9.16, 48.48], [2.96, 4.85, 48.48], [0.08, 2.56, 48.39], [2.96, 2.82, 48.39], [1.52, 2.69, 46.9], [4.4, 2.69, 46.9], [0.08, 6.12, 46.9], [2.96, 7.9, 46.9], [1.45, 0.55, 46.9], [1.59, 4.83, 46.9], [4.47, 0.55, 46.9], [4.32, 4.83, 46.9], [2.96, 2.82, 45.41], [0.08, 2.56, 45.41], [2.96, 4.85, 45.32], [0.08, 9.16, 45.32], [2.96, 6.88, 45.22], [0.08, 7.14, 45.22], [4.4, 7.0, 43.74], [1.52, 7.01, 43.74], [2.96, 1.8, 43.74], [0.08, 3.58, 43.74], [4.32, 4.87, 43.74], [4.47, 9.14, 43.74], [1.59, 4.87, 43.74], [1.45, 9.14, 43.74], [0.08, 7.14, 42.25], [2.96, 6.88, 42.25], [0.08, 9.16, 42.15], [2.96, 4.85, 42.15], [0.08, 2.56, 42.06], [2.96, 2.82, 42.06], [1.52, 2.69, 40.57], [4.4, 2.69, 40.57], [0.08, 6.12, 40.57], [2.96, 7.9, 40.57], [1.45, 0.55, 40.57], [1.59, 4.83, 40.57], [4.47, 0.55, 40.57], [4.32, 4.83, 40.57], [2.96, 2.82, 39.08], [0.08, 2.56, 39.08], [2.96, 4.85, 38.99], [0.08, 9.16, 38.99], [2.96, 6.88, 38.89], [0.08, 7.14, 38.9], [4.4, 7.0, 37.41], [1.52, 7.01, 37.41], [2.96, 1.8, 37.41], [0.08, 3.58, 37.41], [4.32, 4.87, 37.41], [4.47, 9.14, 37.41], [1.59, 4.87, 37.41], [1.45, 9.14, 37.41], [0.08, 7.14, 35.92], [2.96, 6.88, 35.92], [0.08, 9.16, 35.83], [2.96, 4.85, 35.83], [0.08, 2.56, 35.73], [2.96, 2.82, 35.73], [1.54, 2.68, 34.24], [4.4, 2.71, 34.25], [0.08, 6.14, 34.22], [2.96, 7.88, 34.23], [1.45, 0.53, 34.25], [1.59, 4.85, 34.25], [4.47, 0.53, 34.25], [4.32, 4.86, 34.25], [2.97, 2.88, 32.78], [0.09, 2.5, 32.8], [2.95, 4.93, 32.68], [0.09, 9.1, 32.7], [2.95, 6.94, 32.51], [0.07, 7.09, 32.48], [4.36, 7.04, 30.92], [1.51, 7.03, 30.88], [3.01, 1.82, 31.14], [0.12, 3.65, 31.24], [4.33, 4.86, 31.12], [4.43, 9.19, 31.15], [1.57, 4.91, 31.13], [1.44, 9.16, 31.11], [0.01, 7.54, 29.46], [2.95, 6.56, 29.51], [0.01, 9.57, 29.66], [2.99, 4.59, 29.57], [5.26, 2.72, 29.62], [2.41, 2.74, 29.53], [1.52, 11.32, 52.96], [4.4, 11.32, 52.96], [0.08, 14.29, 52.74], [2.96, 16.99, 52.74], [1.48, 9.41, 53.17], [1.56, 13.23, 53.17], [4.44, 9.41, 53.17], [4.35, 13.23, 53.17], [2.96, 11.45, 51.57], [0.08, 11.19, 51.57], [2.96, 13.49, 51.72], [0.08, 0.52, 51.72], [2.96, 15.52, 51.56], [0.08, 15.75, 51.56], [4.4, 15.64, 50.02], [1.52, 15.64, 50.02], [2.96, 10.36, 49.98], [0.08, 12.29, 49.98], [4.31, 13.55, 50.07], [4.48, 0.46, 50.07], [1.6, 13.55, 50.07], [1.44, 0.46, 50.07], [0.08, 15.76, 48.55], [2.96, 15.51, 48.55], [0.08, 0.53, 48.48], [2.96, 13.48, 48.48], [0.08, 11.19, 48.39], [2.96, 11.45, 48.39], [1.52, 11.32, 46.9], [4.4, 11.32, 46.9], [0.08, 14.75, 46.9], [2.96, 16.53, 46.9], [1.45, 9.18, 46.9], [1.59, 13.46, 46.9], [4.47, 9.19, 46.9], [4.32, 13.46, 46.9], [2.96, 11.45, 45.41], [0.08, 11.19, 45.41], [2.96, 13.48, 45.32], [0.08, 0.53, 45.32], [2.96, 15.51, 45.22], [0.08, 15.77, 45.22], [4.4, 15.64, 43.74], [1.52, 15.64, 43.74], [2.96, 10.43, 43.74], [0.08, 12.21, 43.74], [4.32, 13.5, 43.74], [4.47, 0.51, 43.74], [1.59, 13.5, 43.74], [1.45, 0.51, 43.74], [0.08, 15.77, 42.25], [2.96, 15.51, 42.25], [0.08, 0.53, 42.15], [2.96, 13.48, 42.15], [0.08, 11.19, 42.06], [2.96, 11.45, 42.06], [1.52, 11.32, 40.57], [4.4, 11.32, 40.57], [0.08, 14.75, 40.57], [2.96, 16.53, 40.57], [1.45, 9.18, 40.57], [1.59, 13.46, 40.57], [4.47, 9.19, 40.57], [4.32, 13.46, 40.57], [2.96, 11.45, 39.08], [0.08, 11.19, 39.08], [2.96, 13.48, 38.99], [0.08, 0.53, 38.99], [2.96, 15.51, 38.89], [0.08, 15.77, 38.9], [4.4, 15.64, 37.41], [1.52, 15.64, 37.41], [2.96, 10.43, 37.41], [0.08, 12.21, 37.41], [4.32, 13.5, 37.41], [4.47, 0.51, 37.41], [1.59, 13.5, 37.41], [1.45, 0.51, 37.41], [0.08, 15.77, 35.92], [2.96, 15.51, 35.92], [0.08, 0.53, 35.83], [2.96, 13.48, 35.83], [0.08, 11.19, 35.73], [2.96, 11.45, 35.73], [1.51, 11.33, 34.25], [4.4, 11.32, 34.25], [0.09, 14.76, 34.22], [2.96, 16.51, 34.24], [1.45, 9.16, 34.26], [1.6, 13.49, 34.25], [4.47, 9.16, 34.26], [4.33, 13.49, 34.26], [2.95, 11.5, 32.82], [0.07, 11.14, 32.8], [2.97, 13.54, 32.69], [0.07, 0.47, 32.69], [2.97, 15.55, 32.53], [0.1, 15.72, 32.48], [4.41, 15.6, 30.94], [1.58, 15.63, 30.96], [2.91, 10.45, 31.2], [0.06, 12.23, 31.18], [4.36, 13.5, 31.14], [4.46, 0.48, 31.09], [1.59, 13.46, 31.13], [1.47, 0.54, 31.11], [0.17, 16.08, 29.44], [2.98, 15.16, 29.55], [0.13, 0.81, 29.62], [2.93, 13.18, 29.58], [0.5, 11.41, 29.46], [3.41, 11.32, 29.55]], "relaxed_positions_A": [[2.88, 0.01, 7.31], [1.17, 4.33, 7.36], [4.6, 1.44, 7.36], [2.87, 2.88, 8.82], [5.75, 17.26, 8.89], [4.41, 4.42, 10.38], [1.34, 1.33, 10.38], [5.75, 2.88, 11.63], [2.88, 5.75, 11.63], [4.2, 1.55, 12.89], [1.55, 4.2, 12.89], [0.0, 0.0, 14.39], [2.88, 2.88, 14.39], [1.55, 1.55, 15.88], [4.2, 4.2, 15.88], [2.88, 0.0, 17.14], [0.0, 2.88, 17.14], [1.33, 4.43, 18.41], [4.43, 1.33, 18.41], [2.88, 2.88, 19.9], [0.0, 0.0, 19.9], [4.43, 4.43, 21.4], [1.33, 1.33, 21.4], [0.03, 2.9, 22.63], [2.85, 5.72, 22.65], [4.18, 1.62, 23.85], [1.51, 4.23, 23.94], [5.72, 17.17, 25.2], [2.85, 2.87, 25.4], [1.67, 1.28, 26.73], [4.24, 4.18, 26.91], [0.11, 2.57, 27.8], [2.88, 5.77, 7.31], [1.17, 10.08, 7.36], [4.6, 7.19, 7.36], [2.87, 8.63, 8.82], [5.75, 5.75, 8.89], [4.41, 10.18, 10.38], [1.34, 7.08, 10.38], [5.75, 8.63, 11.63], [2.88, 11.51, 11.63], [4.2, 7.3, 12.89], [1.55, 9.96, 12.89], [0.0, 5.75, 14.39], [2.88, 8.63, 14.39], [1.55, 7.3, 15.88], [4.2, 9.96, 15.88], [2.88, 5.75, 17.14], [0.0, 8.63, 17.14], [1.33, 10.18, 18.41], [4.43, 7.08, 18.41], [2.88, 8.63, 19.9], [0.0, 5.75, 19.9], [4.43, 10.18, 21.4], [1.33, 7.08, 21.4], [0.06, 8.69, 22.66], [2.91, 11.54, 22.69], [4.2, 7.33, 23.79], [1.52, 10.04, 23.98], [5.69, 5.85, 25.38], [2.85, 8.57, 25.32], [1.75, 7.1, 26.8], [4.04, 9.86, 26.96], [5.55, 8.16, 27.51], [2.88, 11.52, 7.31], [1.17, 15.84, 7.36], [4.6, 12.94, 7.36], [2.87, 14.38, 8.82], [5.75, 11.51, 8.89], [4.41, 15.93, 10.38], [1.34, 12.84, 10.38], [5.75, 14.39, 11.63], [2.88, 17.26, 11.63], [4.2, 13.06, 12.89], [1.55, 15.71, 12.89], [0.0, 11.51, 14.39], [2.88, 14.39, 14.39], [1.55, 13.06, 15.88], [4.2, 15.71, 15.88], [2.88, 11.51, 17.14], [0.0, 14.39, 17.14], [1.33, 15.94, 18.41], [4.43, 12.83, 18.41], [2.88, 14.39, 19.9], [0.0, 11.51, 19.9], [4.43, 15.94, 21.4], [1.33, 12.83, 21.4], [5.67, 14.3, 22.67], [2.88, 17.26, 22.66], [4.25, 12.99, 24.07], [1.58, 15.61, 23.81], [0.01, 11.44, 25.71], [2.91, 14.45, 25.45], [1.56, 13.21, 27.07], [4.1, 15.92, 26.82], [0.23, 14.94, 27.85], [1.52, 2.69, 52.96], [4.4, 2.69, 52.96], [0.08, 5.66, 52.75], [2.96, 8.36, 52.75], [1.48, 0.78, 53.18], [1.56, 4.6, 53.18], [4.44, 0.78, 53.18], [4.35, 4.61, 53.18], [2.96, 2.82, 51.58], [0.08, 2.56, 51.58], [2.96, 4.86, 51.72], [0.08, 9.15, 51.72], [2.96, 6.89, 51.57], [0.08, 7.12, 51.57], [4.4, 7.01, 50.03], [1.52, 7.01, 50.03], [2.96, 1.73, 49.99], [0.08, 3.66, 49.99], [4.31, 4.92, 50.07], [4.48, 9.09, 50.07], [1.6, 4.92, 50.07], [1.44, 9.09, 50.07], [0.08, 7.13, 48.56], [2.96, 6.88, 48.56], [0.08, 9.17, 48.49], [2.96, 4.85, 48.49], [0.08, 2.56, 48.39], [2.96, 2.82, 48.39], [1.52, 2.69, 46.91], [4.4, 2.69, 46.9], [0.08, 6.12, 46.91], [2.96, 7.9, 46.9], [1.45, 0.55, 46.91], [1.59, 4.83, 46.91], [4.47, 0.56, 46.91], [4.32, 4.83, 46.9], [2.96, 2.82, 45.42], [0.08, 2.56, 45.42], [2.96, 4.85, 45.32], [0.08, 9.17, 45.32], [2.96, 6.88, 45.23], [0.08, 7.14, 45.23], [4.4, 7.01, 43.74], [1.52, 7.01, 43.74], [2.96, 1.8, 43.74], [0.08, 3.58, 43.74], [4.32, 4.87, 43.74], [4.47, 9.14, 43.74], [1.6, 4.87, 43.74], [1.45, 9.15, 43.74], [0.08, 7.14, 42.25], [2.96, 6.88, 42.25], [0.08, 9.17, 42.16], [2.96, 4.85, 42.16], [0.08, 2.56, 42.06], [2.96, 2.82, 42.07], [1.52, 2.69, 40.58], [4.4, 2.69, 40.58], [0.08, 6.12, 40.58], [2.96, 7.9, 40.58], [1.45, 0.55, 40.58], [1.59, 4.83, 40.58], [4.47, 0.56, 40.58], [4.32, 4.83, 40.58], [2.96, 2.82, 39.09], [0.08, 2.56, 39.09], [2.96, 4.85, 39.0], [0.08, 9.17, 38.99], [2.96, 6.88, 38.9], [0.08, 7.14, 38.9], [4.4, 7.01, 37.41], [1.52, 7.01, 37.41], [2.96, 1.8, 37.41], [0.08, 3.58, 37.41], [4.32, 4.87, 37.41], [4.47, 9.14, 37.41], [1.6, 4.87, 37.41], [1.45, 9.15, 37.41], [0.08, 7.14, 35.93], [2.96, 6.88, 35.93], [0.08, 9.17, 35.83], [2.96, 4.85, 35.83], [0.08, 2.56, 35.74], [2.96, 2.82, 35.74], [1.53, 2.68, 34.25], [4.4, 2.7, 34.25], [0.08, 6.14, 34.22], [2.96, 7.89, 34.24], [1.44, 0.53, 34.25], [1.59, 4.85, 34.26], [4.47, 0.53, 34.26], [4.32, 4.86, 34.25], [2.97, 2.88, 32.78], [0.08, 2.5, 32.81], [2.95, 4.93, 32.69], [0.09, 9.1, 32.71], [2.96, 6.94, 32.51], [0.07, 7.09, 32.48], [4.36, 7.04, 30.93], [1.51, 7.03, 30.88], [3.0, 1.83, 31.13], [0.12, 3.65, 31.26], [4.33, 4.85, 31.12], [4.44, 9.2, 31.16], [1.58, 4.91, 31.13], [1.44, 9.17, 31.12], [0.02, 7.54, 29.47], [2.96, 6.56, 29.51], [0.02, 9.56, 29.66], [3.0, 4.59, 29.58], [5.26, 2.72, 29.64], [2.42, 2.75, 29.5], [1.52, 11.32, 52.96], [4.4, 11.32, 52.96], [0.08, 14.29, 52.75], [2.96, 16.99, 52.75], [1.48, 9.41, 53.18], [1.56, 13.23, 53.18], [4.44, 9.41, 53.18], [4.35, 13.24, 53.18], [2.96, 11.46, 51.58], [0.08, 11.19, 51.58], [2.96, 13.5, 51.72], [0.08, 0.52, 51.72], [2.96, 15.52, 51.57], [0.08, 15.75, 51.57], [4.4, 15.64, 50.03], [1.52, 15.64, 50.03], [2.96, 10.36, 49.99], [0.08, 12.29, 49.99], [4.31, 13.55, 50.07], [4.48, 0.46, 50.07], [1.6, 13.55, 50.07], [1.44, 0.46, 50.07], [0.08, 15.77, 48.56], [2.96, 15.51, 48.56], [0.08, 0.53, 48.49], [2.96, 13.48, 48.49], [0.08, 11.19, 48.39], [2.96, 11.45, 48.39], [1.52, 11.32, 46.91], [4.4, 11.32, 46.9], [0.08, 14.75, 46.91], [2.96, 16.53, 46.9], [1.45, 9.19, 46.91], [1.59, 13.46, 46.91], [4.47, 9.19, 46.91], [4.32, 13.46, 46.9], [2.96, 11.45, 45.42], [0.08, 11.19, 45.42], [2.96, 13.48, 45.32], [0.08, 0.53, 45.32], [2.96, 15.51, 45.23], [0.08, 15.77, 45.23], [4.4, 15.64, 43.74], [1.52, 15.64, 43.74], [2.96, 10.43, 43.74], [0.08, 12.21, 43.74], [4.32, 13.5, 43.74], [4.47, 0.51, 43.74], [1.6, 13.5, 43.74], [1.45, 0.51, 43.74], [0.08, 15.77, 42.25], [2.96, 15.51, 42.25], [0.08, 0.53, 42.16], [2.96, 13.48, 42.16], [0.08, 11.19, 42.06], [2.96, 11.45, 42.07], [1.52, 11.32, 40.58], [4.4, 11.32, 40.58], [0.08, 14.75, 40.58], [2.96, 16.53, 40.58], [1.45, 9.19, 40.58], [1.59, 13.46, 40.58], [4.47, 9.19, 40.58], [4.32, 13.46, 40.58], [2.96, 11.45, 39.09], [0.08, 11.19, 39.09], [2.96, 13.48, 39.0], [0.08, 0.53, 38.99], [2.96, 15.51, 38.9], [0.08, 15.77, 38.9], [4.4, 15.64, 37.41], [1.52, 15.64, 37.41], [2.96, 10.43, 37.41], [0.08, 12.21, 37.41], [4.32, 13.5, 37.41], [4.47, 0.51, 37.41], [1.6, 13.5, 37.41], [1.45, 0.51, 37.41], [0.08, 15.77, 35.93], [2.96, 15.51, 35.93], [0.08, 0.53, 35.83], [2.96, 13.48, 35.83], [0.08, 11.19, 35.74], [2.96, 11.45, 35.74], [1.51, 11.33, 34.26], [4.4, 11.32, 34.26], [0.09, 14.76, 34.23], [2.96, 16.52, 34.24], [1.45, 9.16, 34.26], [1.6, 13.49, 34.26], [4.47, 9.16, 34.26], [4.33, 13.49, 34.27], [2.95, 11.51, 32.83], [0.08, 11.13, 32.8], [2.97, 13.54, 32.7], [0.07, 0.46, 32.7], [2.97, 15.55, 32.53], [0.1, 15.72, 32.48], [4.41, 15.6, 30.94], [1.58, 15.63, 30.96], [2.92, 10.45, 31.21], [0.07, 12.24, 31.19], [4.35, 13.49, 31.15], [4.45, 0.48, 31.1], [1.59, 13.46, 31.13], [1.46, 0.56, 31.11], [0.18, 16.07, 29.44], [2.99, 15.18, 29.55], [0.11, 0.8, 29.62], [2.93, 13.19, 29.58], [0.44, 11.42, 29.45], [3.34, 11.31, 29.54]], "largest_force_eV_per_A": 0.03}, "notes_on_the_results": {"known_limit": "Our DFT code often warns that a k-mesh, which is shifted off Γ, lacks the crystal's symmetry. For 107 bulk crystals with that warning, the HSE06 gaps were within 0.1 eV of VASP's. Its effect on the slabs is untested. ", "warnings": ["Cu₂CdGeSe₄'s bare levels, and so the dipole, are those of its partly filled plane, and may be far from a real surface's. So may the line-up, where the crystals hardly bond."]}, "run_times": ["structure search with the learned potential PET-MAD and D3 (320 atoms): 1,511 s on 16 vCPUs (AMD EPYC).", "r²SCAN+rVV10 potentials and edges of a bulk crystal in our DFT code, 2 runs (8 to 14 atoms): 10 to 15 s each on 16 vCPUs (AMD EPYC).", "HSE06 band edges of a bulk crystal in our DFT code, 2 runs (8 to 14 atoms): 15 to 19 s each on 16 vCPUs (AMD EPYC).", "r²SCAN+rVV10 relaxation of a slab in our DFT code, 2 runs (320 atoms): 1,099 to 1,455 s each on 60 vCPUs (AMD EPYC).", "r²SCAN+rVV10 single point of a slab in our DFT code, 2 runs (320 atoms): 615 to 723 s each on 60 vCPUs (AMD EPYC, Intel Xeon).", "r²SCAN+rVV10 relaxation of a slab in our DFT code, 3 runs (96 to 224 atoms): 273 to 551 s each on 16 vCPUs (AMD EPYC).", "r²SCAN+rVV10 single point of a slab in our DFT code, 3 runs (96 to 224 atoms): 217 to 272 s each on 16 vCPUs (AMD EPYC, Intel Xeon)."]}